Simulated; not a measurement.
{"property": "nucleation of a metal on a surface: a small cluster, flat against heaped", "metal": "Sb", "atoms": 6, "substrate": "bare GaN(10-10)", "series": ["Sb clusters on bare GaN(10-10), by the number of atoms", "Clusters of 6 atoms on bare GaN(10-10), by the metal", "Clusters of 6 Sb atoms, by the substrate"], "slab": "The slab was cut from the bulk crystal, with 4 bilayers and a bare, relaxed back. The lowest 2 are held. Its cell has 96 atoms.", "method": "Plane-wave PAW DFT, with a dipole correction, a 2×2 k-mesh and 0.03 eV of Gaussian smearing, from which the energies are extrapolated to none. r²SCAN+rVV10 (cutoff 510 eV) chose the structures. PBEsol (510 eV) and rev-vdW-DF2 (510 eV) relaxed those again wherever they give a value, with no wider search. All are on r²SCAN+rVV10's lattice. HSE06+D3(BJ) (510 eV) gives single points on r²SCAN+rVV10's structures. In the DFT code each final energy had a search for lower electronic states with collinear spins, which doesn't try every magnetic order. There is no spin–orbit, zero-point or thermal term, and no vibrations were calculated. The free atom is in each method's lowest state, which needn't be the real atom's.", "search": "The learned potentials PET-MAD-S v1.6.0 and PET-OMat-S v1.0.0 (with D3) and a third one relaxed 590 random, grown and altered starts, and any that split or came within 4.3 Å of its periodic image was dropped. r²SCAN+rVV10 at 450 eV on a 1×1 k-mesh shifted off Γ began to relax 16 of their low structures, and went on with 3, of which 3 had the full settings. A potential also chose some of the relaxations' steps, but every structure here ends on DFT's own forces (at most 0.06 eV/Å, or 0.08 in the other relaxed methods).", "definitions": "A cluster is heaped if an atom sits on top of others, or stands over 1.2 Å above one and clearly further from the slab, so an upright one counts. Any other is called flat, and can be tilted, puckered or even three-dimensional. Either may be a saddle. One under which a bond of the slab has parted counts apart, as reacted. Reactions, alloying and defects weren't searched for. But for their difference, the energies are of the lower of flat and heaped, and a positive binding is a gain.", "known_errors": "This method missed our own marks against measurements. In r²SCAN+rVV10, dimers' binding on metals had a median error of 47% (0.09 eV; always guessing the measured median gives 34%), too strong in 6 of 14, with the right sign in 10 of 11 changes over 0.1 eV. Lone atoms' binding, nearly all on metals, had a median error of 26% (0.53 eV; always guessing the measured median gives 15%), too strong in 21 of 26, with the right sign in 48 of 62 changes over 0.1 eV. Whether the flat cluster of six is the lower gave the observed wetting in 50 of 59 pairs, and wrongly said 'wets' in 9 and 'does not wet' in 0, while guessing that metals alone are wetted gets 50. No nitride, silica or passivated face was among these. A search of twice the effort from another seed, on 25 random pairs of this sort, ended over 0.1 eV lower for 8 of 129 structures and as much higher for 1 (by at most 1.2 eV, or 11% of that one's binding against free atoms). It found 6 forms that the first hadn't, and missed 3. With a denser mesh (and a metal one layer thicker) or a wider sheet, the binding per atom of 12 clusters of four against free atoms moved by at most 0.09 eV (2%). Heaped less flat moved by at most 0.11 eV (10% of its mean size), but for one case whose new search missed the lowest heap, by 2.0 eV.", "doubts": ["Some of these results are doubtful; see the notes after them."], "note": "Its flat form's atoms differ in height by 0.9 Å, so that form isn't a level layer.", "energies_eV": {"heaped less flat, for the whole cluster (positive if flat is lower)": {"r²SCAN+rVV10": -0.56, "PBEsol": -0.58, "rev-vdW-DF2": -0.58, "HSE06+D3(BJ)": -0.53}, "binding per atom, against lone adatoms": {"r²SCAN+rVV10": 0.92, "PBEsol": 1.06, "rev-vdW-DF2": 0.94, "HSE06+D3(BJ)": 1.01}, "binding of the last atom, against a lone adatom": {"r²SCAN+rVV10": 0.65, "PBEsol": 0.82, "rev-vdW-DF2": 0.55}, "binding per atom, against free atoms": {"r²SCAN+rVV10": 3.29, "PBEsol": 3.48, "rev-vdW-DF2": 3.38, "HSE06+D3(BJ)": 3.52}, "binding against two clusters, of 4 and 2 atoms": {"r²SCAN+rVV10": 0.3, "PBEsol": 0.31, "rev-vdW-DF2": 0.11, "HSE06+D3(BJ)": 0.37}, "binding against two clusters, of 3 and 3 atoms": {"r²SCAN+rVV10": 1.61, "PBEsol": 1.63, "rev-vdW-DF2": 1.55}}, "agreement_on_the_sign": {"heaped less flat, for the whole cluster (positive if flat is lower)": "all 4 methods agree", "binding per atom, against lone adatoms": "all 4 methods agree"}, "structures_in_r²SCAN+rVV10": {"surface_cell_ang": [[10.85, 0.0], [-4.94, 9.09]], "flat": {"shape": "three-dimensional", "raised_atoms": 0, "distances_between_neighbours_ang": [2.81, 2.82, 2.9, 2.91, 2.93, 3.6], "each_atom's_nearest_in_the_slab_ang": ["Ga 2.73", "N 2.12", "N 2.17", "Ga 2.74", "N 2.22", "N 2.14"], "heights_over_the_clean_slab's_highest_atom_but_H_ang": [2.77, 1.83, 2.08, 2.59, 1.98, 1.88], "largest_move_of_a_slab_atom_but_H_ang": 0.46, "bader_charge_e": 1.16, "atoms'_Hirshfeld_moments_muB": [0.0, 0.0, 0.0, 0.0, 0.0, 0.0], "moment_of_the_cell_muB": 0.0, "highest_filled_and_lowest_empty_level_on_the_mesh_from_the_vacuum_eV": [-5.24, -3.64], "binding_within_the_cluster_lifted_off_and_frozen_eV": 9.29, "binding_of_that_frozen_cluster_to_the_slab_eV": 9.86, "distance_to_its_periodic_image_ang": 4.5, "atoms_from_its_middle_ang": ["Sb 2.03 -1.29 0.58", "Sb 1.56 1.33 -0.36", "Sb -0.79 -1.67 -0.11", "Sb -2.50 0.50 0.40", "Sb -4.39 -1.62 -0.21", "Sb 4.10 2.74 -0.31"], "nearest_slab_atoms_ang": ["N 1.84 0.42 -2.25", "N 4.62 1.81 -2.16", "N -0.88 -1.29 -2.25", "N -3.73 -2.69 -2.05", "Ga -5.30 0.07 -2.09", "Ga 2.71 -1.37 -2.06", "Ga -2.56 1.65 -2.08", "Ga 3.09 4.63 -2.01", "Ga -0.02 -2.97 -2.54", "Ga 0.24 3.22 -2.33", "Ga 2.96 1.68 -3.18", "Ga 5.79 3.11 -3.07", "Ga -5.49 -2.93 -3.01", "Ga 0.13 0.15 -3.10", "Ga -2.68 -1.40 -3.05"]}, "heaped": {"shape": "three-dimensional", "raised_atoms": 1, "distances_between_neighbours_ang": [2.8, 2.87, 2.87, 2.92, 2.92, 3.61], "each_atom's_nearest_in_the_slab_ang": ["N 2.14", "N 2.11", "N 2.11", "N 2.14", "N 3.86", "Ga 2.72, Ga 2.72"], "heights_over_the_clean_slab's_highest_atom_but_H_ang": [1.92, 1.76, 1.76, 1.92, 3.54, 2.3], "largest_move_of_a_slab_atom_but_H_ang": 0.44, "bader_charge_e": 1.36, "atoms'_Hirshfeld_moments_muB": [0.0, 0.0, 0.0, 0.0, 0.0, 0.0], "moment_of_the_cell_muB": 0.0, "highest_filled_and_lowest_empty_level_on_the_mesh_from_the_vacuum_eV": [-5.05, -3.33], "binding_within_the_cluster_lifted_off_and_frozen_eV": 8.44, "binding_of_that_frozen_cluster_to_the_slab_eV": 11.27, "distance_to_its_periodic_image_ang": 5.1, "atoms_from_its_middle_ang": ["Sb -4.50 -1.60 -0.28", "Sb -2.03 -0.04 -0.44", "Sb 1.14 1.68 -0.44", "Sb 3.79 2.89 -0.28", "Sb 0.20 -0.36 1.34", "Sb 1.40 -2.57 0.10"], "nearest_slab_atoms_ang": ["N -1.29 -1.00 -2.16", "N 1.55 0.54 -2.16", "N 4.34 1.97 -2.13", "N -4.02 -2.57 -2.13", "Ga 2.41 -1.28 -2.07", "Ga -0.23 -2.72 -2.07", "Ga -5.56 0.22 -2.08", "Ga 2.84 4.78 -2.08", "Ga -2.82 1.88 -2.30", "Ga -0.04 3.39 -2.30", "Ga -2.97 -1.26 -3.15", "Ga 2.67 1.81 -3.15", "Ga 5.49 3.34 -3.05", "Ga -5.79 -2.78 -3.05", "N 1.37 -2.53 -3.17", "Ga -0.16 0.29 -3.13", "N -3.90 0.46 -3.12", "N 1.74 3.52 -3.12"]}}, "states_in_HSE06+D3(BJ)": {"flat": {"moment_of_the_cell_muB": 0.0, "highest_filled_and_lowest_empty_level_on_the_mesh_from_the_vacuum_eV": [-5.44, -3.38]}, "heaped": {"moment_of_the_cell_muB": 0.0, "highest_filled_and_lowest_empty_level_on_the_mesh_from_the_vacuum_eV": [-5.29, -2.96]}, "clean slab": {"band_edges_from_the_vacuum_on_a_2x2_mesh_through_Gamma_eV": [-6.27, -3.46]}, "D3's_part_of_heaped_less_flat_which_can_jump_with_coordination_eV": 0.06}, "lone_adatom": {"binding_against_the_free_atom_eV": {"r²SCAN+rVV10": 2.36, "PBEsol": 2.42, "rev-vdW-DF2": 2.44, "HSE06+D3(BJ)": 2.51}, "in_r²SCAN+rVV10": {"each_atom's_nearest_in_the_slab_ang": ["N 2.17"], "heights_over_the_clean_slab's_highest_atom_but_H_ang": [1.9], "largest_move_of_a_slab_atom_but_H_ang": 0.42, "bader_charge_e": 0.32, "atoms'_Hirshfeld_moments_muB": [0.8], "moment_of_the_cell_muB": 1.0, "highest_filled_and_lowest_empty_level_on_the_mesh_from_the_vacuum_eV": [-5.21, -3.83]}}, "free_atom's_unpaired_electrons": {"r²SCAN+rVV10": 3.0, "PBEsol": 3.0, "rev-vdW-DF2": 3.0, "HSE06+D3(BJ)": 3.0}, "clean_slab_in_r²SCAN+rVV10": {"band_edges_from_the_vacuum_on_a_2x2_mesh_through_Gamma_eV": [-5.87, -3.91]}, "other_runs": "Those of the lone adatom, the clean slab and the other references are in this pair's record of two atoms, and each smaller cluster's in its own.", "notes_on_the_results": {"doubts": ["With 5 and 6 Sb a learned potential gave a lower structure that came too near its periodic image, such as an endless chain, so a larger cell may hold a lower and longer shape."]}, "run_times": ["relaxations with a learned potential, and not DFT, 5 runs (102 atoms): 1 to 8 s each on one shared H100.", "search for a cluster's structures on the learned potential PET-MAD-S v1.6.0 (102 atoms): 959 s on 8 vCPUs (AMD EPYC).", "search for a cluster's structures on the learned potential PET-OMat-S v1.0.0 (102 atoms): 779 s on 8 vCPUs (AMD EPYC).", "r²SCAN+rVV10 points of a first look at a cluster, in the DFT code, 7 runs (102 atoms): 125 to 285 s each on 8 vCPUs (AMD EPYC 9755, Intel Xeon).", "r²SCAN+rVV10 points of a first look at a cluster (first steps chosen on PET-MAD-S v1.6.0, corrected to them), in the DFT code, 4 runs (102 atoms): 108 to 201 s each on 8 vCPUs (AMD EPYC, AMD EPYC 9755).", "r²SCAN+rVV10 points of a first look at a cluster (first steps chosen on PET-OMat-S v1.0.0, corrected to them), in the DFT code, 5 runs (102 atoms): 129 to 167 s each on 8 vCPUs (AMD EPYC 9755, Intel Xeon).", "r²SCAN+rVV10 points that relax a cluster (first steps chosen on PET-MAD-S v1.6.0, corrected to them), in the DFT code (102 atoms): 89 s on 8 vCPUs (Intel Xeon).", "r²SCAN+rVV10 points that relax a cluster, with the search for lower states (first steps chosen on PET-MAD-S v1.6.0, corrected to them), in the DFT code, 2 runs (102 atoms): 217 to 321 s each on 16 vCPUs (AMD EPYC, Intel Xeon Platinum 8488C).", "r²SCAN+rVV10 points that relax a cluster, with the search for lower states, in the DFT code (102 atoms): 301 s on 16 vCPUs (Intel Xeon).", "PBEsol points that relax a cluster, with the search for lower states, in the DFT code (102 atoms): 206 s on 16 vCPUs (Intel Xeon).", "rev-vdW-DF2 points that relax a cluster, with the search for lower states, in the DFT code (102 atoms): 117 s on 16 vCPUs (AMD EPYC).", "HSE06+D3(BJ) single point of a cluster on its slab, with the search for lower states, in the DFT code, 2 runs (102 atoms): 826 to 2,221 s each on 32 vCPUs (AMD EPYC, AMD EPYC 9755).", "r²SCAN+rVV10 single points of a cluster lifted off its slab, with the search for lower states, in the DFT code, 2 runs (6 atoms): 186 to 246 s each on 8 vCPUs (AMD EPYC, Intel Xeon).", "PBEsol points that relax a cluster, with the search for lower states (first steps chosen on PET-MAD-S v1.6.0, corrected to them), in the DFT code (102 atoms): 126 s on 16 vCPUs (Intel Xeon).", "rev-vdW-DF2 points that relax a cluster, with the search for lower states (first steps chosen on PET-MAD-S v1.6.0, corrected to them), in the DFT code (102 atoms): 146 s on 16 vCPUs (Intel Xeon 6975P-C)."]}